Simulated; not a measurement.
{"material": "F-43m TiNiSn(100) on P-1 Nb₂Se₉(001)", "family": "junctions of semiconductors and insulators", "design": {"substrate": "Nb2Se9", "film": "TiNiSn", "fit": 1}, "method": "One abrupt interface between two stoichiometric slabs in vacuum, at 0 K, with the film strained to the substrate. Indices are on the axes of each space group's standard setting. Each crystal was relaxed beforehand in r²SCAN+rVV10 in VASP. The learned potential PET-MAD ranked its faces and endings, and with D3 chose the arrangement, and but for magnetic metals and some other magnets set the film's thinning and inner displacements and each slab's far face, which DFT holds as they are. r²SCAN+rVV10 in our DFT code (PAW, 480 eV, dipole correction) relaxed up to 6 Å on each side of the interface, and the same atoms of each slab alone, for up to three pairs of endings. The values are those of the pair with the highest work of separation less the cost of its two cuts, which is the potential's less what the bare slabs gain in DFT. Band edges are those of the unstrained bulk crystals in HSE06, plus any spin–orbit shift from r²SCAN in VASP, lined up by the atoms' potentials in each slab's middle, and followed to the interface along any field there.", "check_against_measurements": {"summary": "The valence offsets were compared with published measurements on 103 pairs, whatever face was measured, and the conduction offsets on 40, many of them derived from measured gaps. They were 0.91 and 0.93 eV off (root mean square). Half of the valence offsets were within 0.38 eV, but 19 missed by over 1 eV, and the worst by 3.9 eV. Sorted afterwards, those with a face that is said to be made neutral by a partly filled plane, or with a warning of a field, did no better than predicting no change, and those with a gap of over 6 eV were about 1.2 eV off. The work and the dipole are unchecked. About a fifth of the library was added after this comparison: most of its magnets, ordered alloys and semimetals, every crystal of over 24 atoms, and those with Pr, Nd or a noble gas.", "properties": {"valence offset": {"bar": "missed, with a mean error in a change of 0.92 eV, against a bar of 0.35 and 1.76 for predicting no change", "least_change_taken_as_resolved": "0.95 eV"}, "conduction offset": {"bar": "missed, with a mean error in a change of 0.70 eV, against a bar of 0.35 and 1.42 for predicting no change", "least_change_taken_as_resolved": "0.95 eV"}}}, "known_limit": "Our DFT code often warns that a k-mesh, which is shifted off Γ, lacks the crystal's symmetry. For 107 bulk crystals with that warning, the HSE06 gaps were within 0.1 eV of VASP's. Its effect on the slabs is untested.", "warnings": ["Nothing tests how far the two crystals would react in time, or whether this interface could be grown. Other faces, endings or oxygen contents can give very different values."], "caution": "Some of these results are doubtful; see the notes after them.", "substrate": {"formula": "Nb2Se9", "space_group": "P-1", "lattice_lengths_A": [8.204, 8.385, 8.469], "face": "(001)", "cells_in_the_ending": 1, "outer_planes_before_relaxing": "Se₂, NbSe₂ at 2.3 Å (the cut goes through a plane of Se₄, and leaves it partly filled, with Se₂)", "on_the_relaxed_bare_face": "each element's outermost atom lies at a depth of 0.0 Å for Se and 1.1 Å for Nb", "hse06_gap_eV": 1.49, "r2scan_rvv10_gap_without_spin_orbit_coupling_eV": 0.92, "spin_orbit_coupling_included": true, "bare_ionisation_energy_eV": 5.97, "bare_electron_affinity_eV": 4.48}, "film": {"formula": "TiNiSn", "space_group": "F-43m", "lattice_lengths_A": [5.893, 5.893, 5.893], "face": "(100)", "cells_in_the_ending": 2, "outer_planes_before_relaxing": "Ni, Ti₂Sn₂ at 1.5 Å, Ni₂ at 2.9 Å", "on_the_relaxed_bare_face": "each element's outermost atom lies at a depth of 0.0 Å for Ni, 1.1 Å for Sn and 1.3 Å for Ti", "note": "The lattice lengths are the unstrained crystal's, and the bare levels the strained film's.", "hse06_gap_eV": 0.6, "r2scan_rvv10_gap_without_spin_orbit_coupling_eV": 0.54, "spin_orbit_coupling_included": true, "bare_ionisation_energy_eV": 4.6, "bare_electron_affinity_eV": 4.01}, "fit": "4 cells of TiNiSn(100) on 1 of Nb₂Se₉(001), with [01-1] along [100], in 68.7 Å² and 162 atoms; the film is strained by +1.7% and −2.7% in the plane and +0.5% along its normal", "values": {"valence_offset_eV": 0.5, "conduction_offset_eV": -0.39, "work_of_separation_J_per_m2": 2.16, "shortest_distance_across_A": 2.33, "interface_dipole_eV": -0.87, "alignment": "straddling (type I), with the lower conduction edge in TiNiSn and the higher valence edge in TiNiSn"}, "standard_errors": {"valence_offset_eV": 0.06, "conduction_offset_eV": 0.06, "interface_dipole_eV": 0.06}, "definitions": {"valence_offset_eV": "The film's valence edge less the substrate's.", "conduction_offset_eV": "The film's conduction edge less the substrate's.", "work_of_separation_J_per_m2": "The energy to part the interface into two relaxed slabs, with the film still strained.", "shortest_distance_across_A": "The shortest distance between an atom of the substrate and one of the film.", "interface_dipole_eV": "How far joining raises the film's levels against the substrate's, from where a common vacuum level puts them.", "standard_errors": "Rough allowances for tied endings, a field in a slab, charge in r²SCAN's bands or a semimetal's gap on the k-mesh. They aren't statistical, and leave out the method's own error."}, "search": ["the learned potential PET-MAD, with D3's dispersion, relaxed 32 placings, and has a work of separation of 2.11 J/m² for this one", "Nb₂Se₉ ends, before relaxing and in one cell of its face, in Se₂, NbSe₂ at 2.3 Å (the cut goes through a plane of Se₄, and leaves it partly filled, with Se₂)", "TiNiSn(100) is made neutral by a partly filled outer plane, and ends, before relaxing and in 2 cells of its face, in Ni, Ti₂Sn₂ at 1.5 Å, Ni₂ at 2.9 Å"], "other_endings": [], "bonding": "shortest distance across 2.33 Å (Ni–Se, the film's atom first); contacts within 1.17 times their covalent radii and 0.7 Å of both atoms' shortest: Ni–Se 7.3 per nm² at 2.33–2.44 Å, Ti–Se 5.8 per nm² at 2.44–2.64 Å, Ni–Nb 1.5 per nm² at 2.70 Å, Sn–Nb 1.5 per nm² at 2.98 Å", "structure": {"cell_A": [[8.204, 0.0, 0.0], [-0.328, 8.379, 0.0], [0.0, 0.0, 64.0]], "symbols": "Se Se Se Se Nb Se Se Se Nb Se Se Se Se Nb Se Se Se Se Se Nb Se Se Se Se Nb Se Se Se Se Se Nb Se Se Se Se Nb Se Se Se Se Se Nb Se Se Se Se Nb Se Se Se Se Se Nb Se Se Se Se Nb Se Se Se Nb Se Se Se Se Ni Ti Sn Ti Sn Ni Ni Ti Sn Ti Sn Ni Ni Ti Sn Ti Sn Ni Ni Ti Sn Ti Sn Ni Ni Ti Sn Ti Sn Ni Ni Ti Sn Ti Sn Ni Ni Ti Sn Ti Sn Ni Ni Ti Sn Ti Sn Ni Ni Ti Sn Ti Sn Ni Ni Ti Sn Ti Sn Ni Ni Ti Sn Ti Sn Ni Ni Ti Sn Ti Sn Ni Ni Ti Sn Ti Sn Ni Ni Ti Sn Ti Sn Ni Ni Ti Sn Ti Sn Ni Ni Ti Sn Ti Sn Ni", "substrate_atoms": 66, "positions_from_the_learned_potential_A": [[4.67, 4.09, 6.97], [6.63, 2.85, 7.01], [1.27, 1.84, 9.05], [4.17, 0.46, 8.89], [5.07, 2.66, 9.01], [2.61, 3.65, 9.73], [7.26, 2.11, 10.29], [1.62, 7.34, 11.22], [2.87, 1.46, 11.21], [5.16, 2.91, 11.56], [0.77, 2.37, 12.49], [3.61, 7.69, 12.36], [7.1, 7.56, 13.14], [1.73, 0.14, 13.55], [2.81, 2.48, 13.68], [6.26, 0.4, 14.78], [1.56, 6.19, 14.97], [5.1, 5.22, 15.0], [7.13, 4.11, 15.09], [7.18, 6.67, 15.74], [0.46, 0.72, 15.86], [2.6, 8.11, 15.88], [2.4, 3.19, 17.28], [4.87, 2.21, 17.3], [6.03, 4.63, 17.42], [6.08, 7.2, 18.06], [-0.09, 6.08, 18.15], [3.45, 5.12, 18.18], [7.28, 2.52, 18.37], [2.61, 0.33, 19.54], [3.59, 2.77, 19.59], [6.09, 3.76, 20.01], [1.4, 3.68, 20.74], [4.57, 0.6, 20.75], [8.08, 0.53, 21.48], [2.38, 1.51, 21.9], [3.36, 3.96, 21.95], [6.89, 1.77, 23.12], [2.19, 7.55, 23.31], [5.73, 6.58, 23.34], [7.77, 5.47, 23.43], [7.82, 8.04, 24.07], [1.1, 2.08, 24.2], [3.57, 1.1, 24.21], [3.04, 4.55, 25.61], [5.51, 3.57, 25.63], [6.66, 5.99, 25.76], [7.04, 0.18, 26.4], [0.54, 7.45, 26.49], [4.09, 6.48, 26.52], [7.92, 3.88, 26.71], [3.03, 1.82, 27.61], [4.21, 4.11, 27.94], [6.73, 5.03, 28.39], [2.13, 5.03, 29.3], [5.0, 1.75, 28.82], [0.21, 2.08, 29.83], [2.88, 2.61, 30.15], [4.16, 4.98, 30.43], [6.84, 3.22, 32.66], [1.52, 0.18, 30.13], [0.57, 1.14, 32.29], [2.0, 3.3, 32.65], [4.49, 1.48, 31.84], [6.68, 7.58, 32.54], [2.12, 7.56, 32.77], [2.72, 5.46, 57.03], [4.66, 5.46, 55.67], [2.64, 7.72, 55.94], [5.05, 1.28, 55.67], [6.74, 7.39, 55.94], [4.69, 7.55, 54.32], [0.59, 7.55, 54.33], [6.75, 7.55, 52.88], [0.67, 5.46, 52.83], [2.64, 7.56, 52.87], [0.84, 1.27, 52.83], [2.72, 5.46, 51.37], [2.89, 1.27, 51.37], [4.78, 5.46, 49.89], [2.64, 7.55, 49.9], [4.94, 1.27, 49.89], [2.81, 3.37, 49.9], [4.69, 7.55, 48.41], [0.59, 7.55, 48.41], [6.74, 7.55, 46.93], [4.94, 1.27, 46.94], [2.64, 7.55, 46.93], [0.84, 1.27, 46.94], [2.72, 5.46, 45.45], [2.89, 1.27, 45.45], [4.78, 5.46, 43.97], [2.64, 7.55, 43.98], [4.94, 1.27, 43.97], [2.81, 3.37, 43.98], [4.69, 7.55, 42.48], [0.59, 7.55, 42.48], [6.74, 7.55, 41.01], [4.94, 1.27, 41.02], [2.64, 7.55, 41.01], [0.84, 1.27, 41.02], [2.72, 5.46, 39.52], [2.89, 1.27, 39.52], [4.77, 5.46, 38.04], [2.66, 7.55, 38.08], [4.95, 1.27, 38.06], [2.81, 3.37, 38.07], [4.7, 7.55, 36.54], [0.6, 7.54, 36.59], [2.79, 3.45, 35.12], [4.93, 1.28, 35.09], [2.62, 7.5, 35.16], [0.85, 1.26, 35.21], [2.92, 1.35, 33.56], [6.99, 1.27, 57.03], [0.73, 1.27, 55.67], [6.9, 3.53, 55.94], [0.78, 5.47, 55.67], [2.81, 3.2, 55.94], [0.76, 3.36, 54.32], [4.86, 3.36, 54.33], [2.81, 3.36, 52.88], [4.94, 1.27, 52.83], [6.91, 3.37, 52.87], [4.77, 5.46, 52.83], [6.99, 1.27, 51.37], [6.83, 5.46, 51.37], [0.84, 1.27, 49.89], [6.91, 3.37, 49.9], [0.67, 5.46, 49.89], [6.74, 7.55, 49.9], [0.76, 3.37, 48.41], [4.86, 3.37, 48.41], [2.81, 3.37, 46.93], [0.67, 5.46, 46.94], [6.91, 3.37, 46.93], [4.78, 5.46, 46.94], [6.99, 1.27, 45.45], [6.83, 5.46, 45.45], [0.84, 1.27, 43.97], [6.91, 3.37, 43.98], [0.67, 5.46, 43.97], [6.74, 7.55, 43.98], [0.76, 3.37, 42.48], [4.86, 3.37, 42.48], [2.81, 3.37, 41.01], [0.67, 5.46, 41.02], [6.91, 3.37, 41.01], [4.78, 5.46, 41.02], [6.99, 1.27, 39.52], [6.83, 5.46, 39.52], [0.83, 1.27, 38.09], [6.9, 3.37, 38.07], [0.68, 5.46, 38.06], [6.74, 7.55, 38.05], [0.76, 3.38, 36.57], [4.84, 3.38, 36.56], [6.74, 7.6, 35.01], [0.66, 5.47, 35.08], [6.89, 3.34, 35.1], [4.72, 5.47, 35.04], [6.84, 5.42, 33.61]], "relaxed_positions_A": [[4.67, 4.09, 6.97], [6.63, 2.85, 7.01], [1.27, 1.84, 9.05], [4.17, 0.46, 8.89], [5.07, 2.66, 9.01], [2.61, 3.65, 9.73], [7.26, 2.11, 10.29], [1.62, 7.34, 11.22], [2.87, 1.46, 11.21], [5.16, 2.91, 11.56], [0.77, 2.37, 12.49], [3.61, 7.69, 12.36], [7.1, 7.56, 13.14], [1.73, 0.14, 13.55], [2.81, 2.48, 13.68], [6.26, 0.4, 14.78], [1.56, 6.19, 14.97], [5.1, 5.22, 15.0], [7.13, 4.11, 15.09], [7.18, 6.67, 15.74], [0.46, 0.72, 15.86], [2.6, 8.11, 15.88], [2.4, 3.19, 17.28], [4.87, 2.21, 17.3], [6.03, 4.63, 17.42], [6.08, 7.2, 18.06], [-0.09, 6.08, 18.15], [3.45, 5.12, 18.18], [7.28, 2.52, 18.37], [2.61, 0.33, 19.54], [3.59, 2.77, 19.59], [6.09, 3.76, 20.01], [1.4, 3.68, 20.74], [4.57, 0.6, 20.75], [8.08, 0.53, 21.48], [2.38, 1.51, 21.9], [3.36, 3.96, 21.95], [6.89, 1.77, 23.12], [2.19, 7.55, 23.31], [5.73, 6.58, 23.34], [7.77, 5.47, 23.43], [7.82, 8.04, 24.07], [1.1, 2.08, 24.2], [3.57, 1.1, 24.21], [3.04, 4.55, 25.61], [5.51, 3.57, 25.63], [6.66, 5.99, 25.76], [7.04, 0.18, 26.4], [0.54, 7.45, 26.49], [4.09, 6.48, 26.52], [7.92, 3.88, 26.71], [3.07, 1.82, 27.58], [4.21, 4.11, 27.92], [6.73, 5.04, 28.39], [2.13, 5.02, 29.33], [5.03, 1.72, 28.81], [0.24, 2.06, 29.77], [2.91, 2.6, 30.12], [4.19, 4.95, 30.42], [6.83, 3.22, 32.62], [1.55, 0.15, 30.06], [0.61, 1.11, 32.23], [1.97, 3.29, 32.62], [4.53, 1.52, 31.87], [6.74, 7.58, 32.56], [2.16, 7.58, 32.77], [2.69, 5.46, 57.07], [4.63, 5.46, 55.71], [2.61, 7.72, 55.98], [5.02, 1.28, 55.71], [6.71, 7.39, 55.98], [4.66, 7.56, 54.36], [0.56, 7.56, 54.36], [6.72, 7.55, 52.91], [0.65, 5.46, 52.86], [2.61, 7.56, 52.91], [0.81, 1.27, 52.86], [2.7, 5.46, 51.4], [2.86, 1.27, 51.4], [4.75, 5.46, 49.93], [2.61, 7.56, 49.94], [4.91, 1.27, 49.93], [2.78, 3.37, 49.94], [4.66, 7.56, 48.44], [0.56, 7.56, 48.44], [6.72, 7.56, 46.96], [4.91, 1.27, 46.98], [2.61, 7.56, 46.96], [0.81, 1.27, 46.98], [2.7, 5.46, 45.48], [2.86, 1.27, 45.48], [4.75, 5.46, 44.0], [2.61, 7.56, 44.02], [4.91, 1.27, 44.0], [2.78, 3.37, 44.02], [4.66, 7.56, 42.52], [0.56, 7.56, 42.52], [6.72, 7.56, 41.04], [4.91, 1.27, 41.06], [2.61, 7.56, 41.04], [0.81, 1.27, 41.06], [2.7, 5.46, 39.56], [2.86, 1.27, 39.56], [4.75, 5.46, 38.08], [2.62, 7.56, 38.11], [4.91, 1.27, 38.1], [2.78, 3.37, 38.11], [4.66, 7.55, 36.6], [0.57, 7.55, 36.61], [2.78, 3.44, 35.13], [4.94, 1.27, 35.15], [2.6, 7.51, 35.17], [0.82, 1.27, 35.2], [2.94, 1.37, 33.57], [6.96, 1.27, 57.07], [0.7, 1.27, 55.71], [6.87, 3.54, 55.98], [0.75, 5.47, 55.71], [2.78, 3.2, 55.98], [0.73, 3.37, 54.36], [4.83, 3.37, 54.36], [2.78, 3.36, 52.91], [4.91, 1.27, 52.86], [6.88, 3.37, 52.91], [4.74, 5.46, 52.86], [6.96, 1.27, 51.4], [6.8, 5.46, 51.4], [0.81, 1.27, 49.93], [6.88, 3.37, 49.94], [0.64, 5.46, 49.93], [6.72, 7.56, 49.94], [0.73, 3.37, 48.44], [4.83, 3.37, 48.44], [2.78, 3.37, 46.96], [0.64, 5.46, 46.98], [6.88, 3.37, 46.96], [4.75, 5.46, 46.98], [6.96, 1.27, 45.48], [6.8, 5.46, 45.48], [0.81, 1.27, 44.0], [6.88, 3.37, 44.02], [0.64, 5.46, 44.0], [6.72, 7.56, 44.02], [0.73, 3.37, 42.52], [4.83, 3.37, 42.52], [2.78, 3.37, 41.04], [0.64, 5.46, 41.06], [6.88, 3.37, 41.04], [4.75, 5.46, 41.06], [6.96, 1.27, 39.56], [6.8, 5.46, 39.56], [0.81, 1.27, 38.11], [6.88, 3.37, 38.08], [0.64, 5.46, 38.09], [6.71, 7.56, 38.08], [0.74, 3.38, 36.59], [4.81, 3.37, 36.61], [6.71, 7.6, 35.02], [0.63, 5.47, 35.1], [6.86, 3.32, 35.07], [4.71, 5.47, 35.1], [6.77, 5.41, 33.65]], "largest_force_eV_per_A": 0.033}, "notes_on_the_results": {"warnings": ["The slab of Nb₂Se₉ carries a field, by which its levels are put 0.38 eV lower at the interface than in its middle. The values are less sure for that.", "Alone, the slab of Nb₂Se₉ has states deep in its gap, as a face that isn't fully reconstructed does. Its bare levels, the dipole and the work may therefore be far from a real surface's, and so may the line-up where the crystals hardly bond.", "The slab of TiNiSn carries a field, by which its levels are put 0.16 eV higher at the interface than in its middle. The values are less sure for that.", "Alone, the slab of TiNiSn has states deep in its gap, as a face that isn't fully reconstructed does. Its bare levels, the dipole and the work may therefore be far from a real surface's, and so may the line-up where the crystals hardly bond.", "The joined cell has next to no gap in r²SCAN, so the offsets depend on how the states there are filled.", "The joined cell has rearranged, moving an atom of Se in Nb₂Se₉ by 3.3 Å, and another search could end elsewhere.", "The crystals have begun to react or mix, and the values include that. These atoms have lost at least half of their shortest bonds to their own crystal, and are bonded to the other: 1 Se of Nb₂Se₉ (from Se to Ni).", "Alone, the slab of Nb₂Se₉ has rearranged, moving an atom of Se by 3.9 Å. Its bare levels are that slab's, and the work is measured against it."]}, "run_times": ["structure search with the learned potential PET-MAD and D3 (162 atoms): 337 s on 16 vCPUs (Intel Xeon).", "r²SCAN+rVV10 potentials and edges of a bulk crystal in our DFT code, 2 runs (3 to 22 atoms): 7 to 24 s each on 16 vCPUs (AMD EPYC).", "HSE06 band edges of a bulk crystal in our DFT code (22 atoms): 25 s on 60 vCPUs (AMD EPYC).", "HSE06 band edges of a bulk crystal in our DFT code (3 atoms): 9 s on 16 vCPUs (Intel Xeon).", "r²SCAN+rVV10 relaxation of a slab in our DFT code, 3 runs (66 to 162 atoms): 100 to 1,856 s each on 16 vCPUs (Intel Xeon).", "r²SCAN+rVV10 single point of a slab in our DFT code (162 atoms): 503 s on 60 vCPUs (Intel Xeon).", "r²SCAN+rVV10 single point of a slab in our DFT code, 2 runs (66 to 96 atoms): 257 to 504 s each on 16 vCPUs (Intel Xeon)."]}